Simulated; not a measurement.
{"formula": "CmCoH4", "space_group": "Cmcm", "property": "Bader charges", "method": {"name": "r²SCAN, with Bader's analysis of the density", "program": "our DFT code", "known_error": "In our tests on over 100 crystals, our DFT code's and VASP's mean charges of an element differed by 0.01 e in the median, and by about 0.3 e at most, in perchlorates, where our DFT code's match a calculation with all the electrons."}, "notes": ["Sites are numbered by element in the order of the structure's list, and are given only where an element's atoms differ by 0.05 e or more.", "A Bader charge is not an oxidation state: in a salt it's usually smaller, and in an alloy it also counts how the atoms share the space.", "Our own script averages the atoms' charges, and gives any maximum of the density on a bond between two like atoms of a non-metal or metalloid to those atoms.", "The values leave out spin–orbit coupling.", "The remaining notes are on the crystal's structure and ground state.", "Nearly all the compounds of Cm from which the hull is built are copies of like elements' compounds, so a missing competing phase is likelier than usual.", "r²SCAN can choose the wrong magnetic order, or give one to a crystal that really has none."], "caution": "The crystal's structure or ground state is in some doubt; see the notes after the results.", "values": {"mean_charges_e": {"Cm": 1.74, "Co": 0.3, "H": -0.51}, "charges_of_unlike_sites_e": {"H1": -0.47, "H2": -0.5, "H3": -0.53}, "mean_basin_volumes_Å3": {"Cm": 17.9, "Co": 11.5, "H": 5.7}}, "structure": {"cell": {"a": 3.661, "b": 11.773, "c": 4.834}, "sites": [["Cm", "4c", 0, 0.3673, 0.25], ["Co", "4c", 0, 0.0958, 0.25], ["H", "4a", 0, 0, 0], ["H", "4c", 0, 0.5906, 0.25], ["H", "8f", 0, 0.1932, 0.0046]], "relaxed_in": "r²SCAN", "starting_structure": "a guess, made by putting other elements into another crystal's structure, with its cell estimated from like compounds, by learned potentials and a fit to DFT's volumes"}, "ground_state": {"method": "r²SCAN", "program": "our DFT code", "energy_above_hull_meV_per_atom": 0, "magnetic_order": "antiferromagnetic"}, "notes_on_the_results": {"notes": ["The remaining notes are on the crystal's structure and ground state.", "In its magnetic order, a distortion strains the crystal by up to 0.2% and shifts atoms by up to 0.01 Å, which is averaged out in the structure that is given.", "Without a U, the gap in r²SCAN of a compound with moments on an open d shell can be several times too narrow."]}, "run_times": {"this_property": ["Our DFT code, r²SCAN single point with Bader charges (24 atoms, 192 k-points, spin-polarised): 22 s on 16 vCPUs (Intel Xeon)."]}}